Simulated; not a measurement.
{"film": "amorphous InGaZnO₄", "defect": "one H in an oxygen vacancy", "series": "Single H atoms in oxygen vacancies in amorphous InGaZnO₄, from site to site", "method": "Plane-wave PAW DFT in our DFT code, at the one k-point (¼, ¼, ¼) and at the film's own fixed lattice. r²SCAN found the structures, with the middle of a smooth cutoff at 330 eV in the searches and then at 540 eV. HSE06, DD-PBE0 and HISS are single points at those structures, at 510 eV. DD-PBE0 has 1/ε∞ = 0.276 of exact exchange, by the film's calculated ε∞, and HISS is a double range-separated hybrid. An even number of electrons was relaxed without spin, and then tested for a lower magnetic state in r²SCAN, but in the hybrids only at saddles with a narrow gap. \"HSE06, relaxed\" is no single point, but has each structure converged again in HSE06. At each charge DFT relaxed starting structures about the site, and for a full shell that stayed there a learned potential proposed more. The lowest form at the site was taken, which needn't be the lowest in the cell. Where hops were searched, it then settled, step by step, into any lower minimum that it reaches with its electrons kept, either over less than 0.2 eV or, if that minimum is no hop away, by a way no higher than its lowest hop. Values are for the settled form unless they say otherwise. Only forms with the H on metal were searched, and a hydroxyl beside trapped electrons may lie lower. Further electrons count as the defect's if a metal within 4.2 Å of the H has a good share of them, so their trap may be a new bond beside it. Some starts at −1 moved metals or an O by 1 to 3 Å to make room for one, and how fast such a form arises is unknown. The learned potential followed up only the first round of those starts, and only where that gave a new or lower form. A hop moves an O or H by over 1.5 Å to another site, or changes what an H is bonded to. It keeps any trapped electrons at every minimum and saddle on its way, and in r²SCAN has a barrier back of at least 0.15 eV. Its barrier is r²SCAN's highest saddle over the start, with no zero-point energy or correction for images. Where it has several, those within 0.1 eV of that one were tested too, and some lower ones, as where its prefactor is large. Its rate adds the waiting time over any of them that lengthens the wait by a quarter or more in some method. An untested one may still be the slowest. A rate is along that one way, and counts no time in any minimum but the start. A hop's end may fall further. A single hop may be undone, so these aren't the activation energies of diffusion. Climbing-image nudged elastic bands (NEBs) ran towards the likeliest neighbouring minima. A saddle was sought at each hump, and any that converged was relaxed down both sides, until saddles, or NEBs with no hump, joined the two ends, or a few rounds had run. The lowest hops found are given, with each sort of end in turn. Rates are from harmonic transition-state theory with quantum modes and no thermal expansion, times Skodje and Truhlar's tunnelling factor for a parabolic barrier. A prefactor is one saddle's rate divided by exp(−barrier/kT), so it includes the zero-point energy, which the barrier leaves out. Every method's rate has r²SCAN's prefactor, in which any other mode within 15 cm⁻¹ of zero counts as 15. The modes are the whole cell's, at the lower cutoff. Structures and charges are r²SCAN's. In, Ga and Zn count as bonded to O within 2.65, 2.35 and 2.5 Å, and to H within 2.45, 2.2 and 2.25. A bond to O is broken or made if it passes that by 0.15 Å on both sides. Coordinates are in Å from the O, the vacant site, the H or the middle of two H.", "film's_making": "The film is modelled by 8 cubic, periodic and stoichiometric cells of 168 atoms, with no surface and no hydrogen of their own. A learned potential cooled each from a melt, at 10 K/ps from 1,900 to 700 K, at no pressure. r²SCAN relaxed the cells to zero pressure, though a cube keeps a shear stress of about 1 GPa, and aged them: it put a vacancy (neutral, and +2) or a proton at each O, or a hydride beside each metal atom, relaxed, undid that and relaxed again, and kept any form that was over 0.04 eV lower with no O–O or metal–metal bond. A wider search can still find lower ones. A sputtered or ALD film isn't made so, and its structure may differ.", "known_errors": "At 34 sites r²SCAN's search was repeated with twice the effort and another seed. Of their 50 lowest barriers, 37 stayed within 0.05 eV. The rest moved by a median of 24%, and three several-fold, mostly as the defect began in another form. At the full cutoff and with opposite finite differences, 12 hops' r²SCAN prefactors moved by 0.08 of a decade (root mean square; 20%), but the harmonic approximation itself wasn't tested. Converged again in cells eight times as large, in r²SCAN at the lower cutoff, 61 barriers moved by 0.10 eV (root mean square; 12% of their mean), and most where the defect rearranges the film widely. Nine more had saddles whose filled level lay over r²SCAN's conduction edge or within 0.3 eV of it, and at least four of those ionised. Even with their electrons kept at the defect, the nine fell by 25% on average (17% in HSE06 at those structures), and two by over 75%. At the same structures, 31 r²SCAN barriers differed in VASP by 0.05 eV (root mean square; 6%). Against the RPA at the same structures, 36 barriers of defects with H were on average 12% lower in r²SCAN, and 7 to 8% in HSE06 and DD-PBE0, while HISS's scattered by 12%. For 24 of bare vacancies, the root mean square difference was 5% in HSE06 and DD-PBE0, 10% in r²SCAN and 14% in HISS.", "lab_check": "We found no measured barrier or rate that is known to be this defect's, so these values are unchecked. Models of films' anneals and transistors' drift that were built on like calculations have missed their tests against measurements.", "cell": {"atoms": "In24 Ga24 Zn24 O96", "side_Å": 12.93, "film's_density_g/cm³": 5.84}, "site": "cell 2, site 136 (GaZn2), an O that was chosen at random, apart from its cell's others", "note_on_the_runs": "A run of rough relaxations has up to four, with the time of all and the steps of the longest.", "run_times": ["rough r²SCAN relaxations of a search, in our DFT code, 44 runs (168 atoms): 209 to 625 s each on 8 vCPUs (AMD EPYC, Intel Xeon).", "rough r²SCAN bands, with their saddles and descents, in our DFT code, 42 runs (168 atoms): 205 to 1,888 s each on 8 vCPUs (AMD EPYC).", "r²SCAN saddle search and single point, in our DFT code, 4 runs (168 atoms): 315 to 945 s each on 8 vCPUs (AMD EPYC).", "single points in HSE06, DD-PBE0, HISS, with the search for lower states, in our DFT code, 6 runs (168 atoms): 37 to 52 s each on one H200.", "HSE06 saddle search and single point, in our DFT code, 3 runs (168 atoms): 28 to 71 s each on one H200.", "r²SCAN relaxation and single point, in our DFT code, 3 runs (168 atoms): 242 to 259 s each on 8 vCPUs (AMD EPYC).", "HSE06 relaxation and single point, in our DFT code, 3 runs (168 atoms): 23 to 30 s each on one H200.", "the whole cell's rough r²SCAN force constants, by finite differences, in our DFT code, 4 runs (168 atoms): 169 to 228 s each on one H200."]}